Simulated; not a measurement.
{"film": "amorphous In–Ga–Zn oxide (In:Ga:Zn = 1:3:2)", "defect": "one F in place of an O", "series": "F atoms in place of O in amorphous In–Ga–Zn oxide (In:Ga:Zn = 1:3:2), from site to site", "method": "Plane-wave PAW DFT in our DFT code, at the one k-point (¼, ¼, ¼) and at the film's own fixed lattice. r²SCAN found the structures, with the middle of a smooth cutoff at 330 eV in the searches and then at 540 eV. HSE06, DD-PBE0 and HISS are single points at those structures, at 510 eV. DD-PBE0 has 1/ε∞ = 0.294 of exact exchange, by the film's calculated ε∞, and HISS is a double range-separated hybrid. An even number of electrons was relaxed without spin, and then tested for a lower magnetic state in r²SCAN, but not in the hybrids. \"HSE06, relaxed\" is no single point, but has each structure converged again in HSE06. At each charge DFT relaxed starting structures about the site. Where a first round of those gave a form of the wanted sort, with an even number of electrons, a learned potential proposed more. The lowest form of that sort was taken, which needn't be the lowest in the cell. Where hops were searched, it then settled, step by step, into any lower minimum that it reaches with its charge kept, either over less than 0.2 eV or, if that minimum is no hop away, by a way no higher than its lowest hop. The film wasn't annealed about it. At +1 it's the ion F⁻ at the chosen O's site, or within 2.5 Å of it. At −1, r²SCAN searched for a form that traps two further electrons on metals, of which one lies within 4.2 Å of that site or of the ion. Where there is none, or the level (+1/−1) lies over the conduction edge, it's a shallow donor as far as this search shows, and any such trap is at most metastable. Its starts had the ion at or beside its site, so that form and level are for an ion that has had no time to diffuse away. Parting into a neutral vacancy and a distant ion is often lower, and is estimated apart, where both were calculated. That adds the vacancy's formation energy to that of the added ion that is its cell's lowest in r²SCAN, with no interaction or barrier. Charge 0 wasn't searched, since all three traps of one electron that we tested gave it to the band in a larger cell. A hop moves the defect by over 1.5 Å, or changes which anions are bonded to each other. It keeps its charge all the way, and in r²SCAN has a barrier back of at least 0.15 eV. Ways on which the charge leaves for a band weren't aimed at, and don't count. A move of under 2.5 Å counts only if the ion both loses a metal and gains one. Changing places with an O was hardly searched. A hop may only cross the void that it's in, and leaving that can take several times as much, so the lowest doesn't show how mobile it is. Its hops were aimed at places between the film's atoms. Most leave its own site vacant, though an O may move in. Those by way of a second vacancy, which may be far lower, weren't searched. A hop's barrier is r²SCAN's highest saddle over the start, with no zero-point energy or correction for images. Where it has several, those within 0.1 eV of that one were tested too, and some lower ones, as where its prefactor is large. Its rate adds the waiting time over any of them that lengthens the wait by a quarter or more in some method. An untested one may still be the slowest. A rate is along that one way, and counts no time in any minimum but the start. A hop's end may fall further. A single hop may be undone, so these aren't the activation energies of diffusion. Climbing-image nudged elastic bands (NEBs) ran towards the likeliest neighbouring minima. A saddle was sought at each hump, and any that converged was relaxed down both sides, until saddles, or NEBs with no hump, joined the two ends, or a few rounds had run. The lowest hops found are given, with each sort of end in turn. Rates are from harmonic transition-state theory with quantum modes and no thermal expansion, times Skodje and Truhlar's tunnelling factor for a parabolic barrier. A prefactor is one saddle's rate divided by exp(−barrier/kT), so it includes the zero-point energy, which the barrier leaves out. Every method's rate has r²SCAN's prefactor, in which any other mode within 15 cm⁻¹ of zero counts as 15. The modes are the whole cell's, at the lower cutoff. Structures and charges are r²SCAN's. A way that was still unjoined after a few rounds of NEBs was dropped, unless those put it under every joined hop, in which case more were run. In, Ga and Zn count as bonded to O, F or N within 2.65, 2.35 and 2.5 Å, and to Cl within 0.35 more. Two anions are bonded within 2.1 Å, or 2.3 with Cl. A metal's count of O leaves out an added O₂. Its bond to O is broken or made if it passes that length by 0.15 Å on both sides.", "film's_making": "The film is modelled by 8 cubic, periodic and stoichiometric cells of 168 atoms, with no surface and no hydrogen of their own. A learned potential cooled each from a melt, at 10 K/ps from 1,900 to 700 K, at no pressure. r²SCAN relaxed the cells to zero pressure, though a cube keeps a shear stress of about 1 GPa, and aged them: it put a vacancy (neutral, and +2) or a proton at each O, or a hydride beside each metal atom, relaxed, undid that and relaxed again, and kept any form that was over 0.04 eV lower with no O–O or metal–metal bond. A wider search can still find lower ones. A sputtered or ALD film isn't made so, and its structure may differ.", "known_errors": "At 14 sites of seven such defects in two compositions, r²SCAN's search was repeated with about twice the starts and paths. Two, of F and Cl in an O's place, found lower starts and hadn't ended. Of the others' 14 lowest barriers, eight stayed within 0.05 eV, and six fell, by 3 to 23%, so a lower hop is often missed. Converged again in cells four times as large, in r²SCAN at the lower cutoff, 13 barriers moved by 0.06 eV (root mean square; 4% of their mean), and one of them by about 20%. Another, which moves 26 atoms, didn't converge there. At the same structures, 94 r²SCAN barriers, none of them O₂'s, differed in VASP by 0.05 eV (root mean square; 4% of their mean), and the oxide ion's by 9%. Against the RPA at the same structures, 131 barriers of F, Cl, N₂ and the oxide ion differed by 8% in r²SCAN, 4% in HSE06, 5% in DD-PBE0 and 14% in HISS (root mean squares, over their mean of 1.3 eV). These defects' prefactors weren't tested, and nor was the harmonic approximation.", "lab_check": "We know of no measured barrier or rate that is surely this defect's, so these values are unchecked.", "cell": {"atoms": "In12 Ga36 Zn24 O96", "side_Å": 12.82, "film's_density_g/cm³": 5.48}, "site": "cell 1, site 116 (InGa3), an O that was chosen at random, apart from its cell's others", "charges": [{"charge": "+1", "start": {"it_is": "a fluoride ion", "its_anions": [{"atom": "F", "its_metals_(and_how_many_O_each_has)": "Ga at 1.92 Å (3 O), Ga at 2.14 Å (4 O), In at 2.62 Å (6 O)", "Bader_charge_e": -0.82}]}, "search": "18 relaxations at neighbouring places, 9 NEBs and 10 saddles, some of which may be the same", "hops": [{"hop": "F moves to another place", "its_move_Å": 4.15, "its_metals": {"kept": "none", "lost": "InGa2", "gained": "GaZn2"}, "from_its_site_at_the_start_and_the_end_Å": [0.4, 4.2], "an_O_ends_within_1_Å_of_where_it_was": false, "saddles_on_the_way": 1, "film's_change": {"furthest_move": "F by 4.15 Å", "move_over_0.5_Å": "1 F, 2 O and 1 Zn", "bonds_broken": "2 Zn–O", "bonds_made": "1 Ga–O and 1 Zn–O"}, "saddle": {"its_unstable_mode_moves_most": "F", "its_anions": [{"atom": "F", "its_metals_(and_how_many_O_each_has)": "Ga at 2.26 Å (4 O), In at 2.29 Å (4 O), Zn at 2.39 Å (5 O), Zn at 2.46 Å (4 O)", "Bader_charge_e": -0.81}], "atoms_within_3.5_Å_of_the_moving_F_xyz": "F 0.00 0.00 0.00; Ga 2.08 0.67 -0.59; In -0.53 -2.12 -0.68; Zn 1.28 -1.19 1.63; Zn -0.73 0.73 -2.24; O 0.87 1.86 -1.40; O -0.73 -2.09 1.37; Zn -1.48 -0.47 2.10; O 2.39 -1.05 -0.16; O 0.33 0.22 2.66; O -0.33 -1.11 -2.43; O -3.29 -0.14 -0.87", "imaginary_wavenumber_cm⁻¹": 81}, "end": {"it_is": "a fluoride ion", "its_anions": [{"atom": "F", "its_metals_(and_how_many_O_each_has)": "Zn at 2.05 Å (4 O), Ga at 2.06 Å (5 O), Zn at 2.42 Å (4 O)", "Bader_charge_e": -0.81}]}, "end_over_the_start_eV": {"r²SCAN": 0.37, "HSE06": 0.4, "DD-PBE0": 0.42, "HISS": 0.51, "HSE06, relaxed": 0.4}, "barrier_eV": {"r²SCAN": 1.2, "HSE06": 1.22, "DD-PBE0": 1.23, "HISS": 1.3, "HSE06, relaxed": 1.22}, "barrier's_range_across_methods": {"eV": 0.1, "percent_of_their_mean": 8}, "zero-point_change_eV": -0.02, "rates": {"100 °C": {"prefactor_THz": 12.0, "log10_of_the_rate_per_second": {"r²SCAN": -3.1, "HSE06": -3.3, "DD-PBE0": -3.5, "HISS": -4.4, "HSE06, relaxed": -3.4}, "range_in_decades": 1.3}, "250 °C": {"prefactor_THz": 12.0, "log10_of_the_rate_per_second": {"r²SCAN": 1.5, "HSE06": 1.4, "DD-PBE0": 1.2, "HISS": 0.6, "HSE06, relaxed": 1.3}, "range_in_decades": 0.9}, "400 °C": {"prefactor_THz": 12.0, "log10_of_the_rate_per_second": {"r²SCAN": 4.1, "HSE06": 4.0, "DD-PBE0": 3.9, "HISS": 3.4, "HSE06, relaxed": 3.9}, "range_in_decades": 0.7}}}], "barriers_of_the_other_hops_that_were_found,_in_r²SCAN_at_the_lower_cutoff_eV": [1.64, 1.93, 1.99, 2.26, 2.3, 2.46], "notes": ["r²SCAN's search also met a minimum 0.32 eV under the start, with the defect 2.8 Å away and 2 of the atoms moved by over 0.5 Å."]}], "note_on_the_runs": "A run of rough relaxations has up to four, with the time of all and the steps of the longest.", "run_times": ["rough r²SCAN relaxations of a search, in our DFT code, 5 runs (168 atoms): 256 to 2,268 s each on 4 vCPUs (AMD EPYC, Intel Xeon).", "rough r²SCAN bands, with their saddles and descents, in our DFT code, 9 runs (168 atoms): 707 to 3,701 s each on 4 vCPUs (AMD EPYC, Intel Xeon).", "r²SCAN saddle search and single point, in our DFT code (168 atoms): 361 s on 8 vCPUs (Intel Xeon).", "single points in HSE06, DD-PBE0, HISS, with the search for lower states, in our DFT code, 2 runs (168 atoms): 973 to 1,175 s each on 16 vCPUs (AMD EPYC, Intel Xeon).", "HSE06 saddle search and single point, in our DFT code (168 atoms): 857 s on 16 vCPUs (AMD EPYC).", "r²SCAN relaxation and single point, in our DFT code (168 atoms): 264 s on 8 vCPUs (Intel Xeon).", "HSE06 relaxation and single point, in our DFT code (168 atoms): 498 s on 16 vCPUs (AMD EPYC).", "the whole cell's rough r²SCAN force constants, by finite differences, in our DFT code, 2 runs (168 atoms): 14,394 to 16,342 s each on 4 vCPUs (AMD EPYC)."]}